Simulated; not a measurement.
{"material": "amorphous Si₄₉La₂₉Sc₂₂ oxynitride with 12% N", "family": "silicate, aluminate and oxynitride glasses", "design": {"Al": 0, "Mg": 0, "Sr": 0, "La": 29, "Y": 0, "Sc": 22, "Ta": 0, "Ti": 0, "nitrogen": 12}, "nominal_atomic_percent": {"Si": 18.52, "La": 10.96, "Sc": 8.31, "O": 54.74, "N": 7.46}, "method": "One small cell of this glass, which a learned potential quenched from the melt. r²SCAN in the DFT code relaxed the atoms without spin, in a cell whose volume the potential had set, and HSE06 was run on the result. A gap lies between a cell's highest filled and lowest empty levels at Γ, so tail and defect states count. The formation energy is from the elements' crystals and O₂ and N₂ molecules, with no correction. The quench is many orders of magnitude faster than any real melt's, and the glass has no hydrogen or pores, so a deposited film may be denser or lighter. This composition may crystallise, unmix or lose nitrogen when it is really melted.", "check_against_measurements": "None of these values has been checked against measurements.", "atoms_in_the_cell": {"La": 8, "N": 6, "O": 42, "Sc": 6, "Si": 15}, "shows_crystalline_order": false, "formation_energy_ev_per_atom": -3.074, "r2scan_gap_ev": 4.006, "hse06_gap_ev": 5.168, "relaxation": {"converged": true, "steps": 7, "energy_change_ev": -0.112, "largest_force_left_ev_per_angstrom": 0.037}, "structure_from_the_learned_potential": {"cubic_cell_side_angstrom": 10.18, "positions_angstrom": {"La": [[6.49, 0.24, 0.617], [4.402, 4.535, 2.032], [10.068, 1.203, 2.126], [8.848, 1.208, 6.037], [2.5, 2.377, 4.976], [7.07, 4.684, 7.557], [2.872, 8.399, 7.929], [2.781, 8.211, 1.854]], "N": [[6.456, 0.001, 5.356], [9.15, 7.179, 0.895], [8.949, 3.066, 8.109], [7.264, 4.265, 2.854], [1.154, 4.672, 8.454], [0.905, 2.321, 9.984]], "O": [[0.712, 4.917, 0.917], [7.453, 3.599, 5.379], [1.382, 3.347, 2.91], [1.704, 8.192, 4.972], [0.601, 2.777, 6.281], [5.527, 0.931, 7.915], [4.483, 6.476, 8.855], [5.813, 2.052, 3.699], [3.805, 0.614, 4.535], [1.97, 7.528, 10.005], [8.865, 3.231, 0.761], [8.438, 6.468, 8.677], [3.64, 1.514, 9.654], [9.412, 9.036, 5.499], [6.628, 7.708, 10.094], [0.753, 0.579, 4.37], [2.809, 5.865, 6.214], [8.69, 0.927, 9.944], [3.399, 2.681, 7.249], [8.258, 9.617, 1.94], [7.517, 6.781, 5.816], [3.875, 4.279, 4.333], [7.916, 7.345, 3.318], [5.54, 9.554, 2.955], [4.659, 6.698, 1.329], [0.499, 7.436, 7.46], [8.458, 1.887, 3.765], [9.625, 5.108, 6.331], [4.84, 6.74, 4.418], [6.289, 2.649, 0.935], [3.075, 4.162, 0.013], [0.077, 5.571, 3.704], [4.395, 8.888, 10.107], [5.072, 5.059, 6.559], [7.127, 5.161, 0.295], [5.273, 3.478, 8.675], [7.562, 9.489, 7.604], [1.746, 0.099, 8.53], [2.41, 5.876, 2.591], [1.902, 0.234, 1.095], [0.16, 8.612, 2.956], [5.007, 8.635, 6.996]], "Sc": [[6.358, 8.06, 4.484], [0.383, 6.576, 9.488], [0.991, 6.43, 5.715], [8.661, 7.87, 7.072], [8.321, 5.486, 4.378], [3.619, 4.746, 8.123]], "Si": [[9.336, 2.34, 9.583], [1.491, 3.949, 9.971], [2.063, 0.984, 9.824], [7.395, 3.791, 1.221], [4.458, 2.112, 8.345], [8.873, 8.147, 2.243], [4.194, 5.553, 5.304], [0.515, 9.158, 4.502], [5.359, 0.508, 4.142], [1.1, 4.926, 2.575], [7.196, 2.918, 3.901], [0.064, 3.914, 7.328], [6.071, 9.829, 6.974], [7.847, 6.63, 0.029], [5.008, 7.384, 10.089]]}}, "structure_relaxed_by_dft": {"cubic_cell_side_angstrom": 10.18, "positions_angstrom": {"La": [[6.482, 0.238, 0.643], [4.383, 4.526, 1.991], [10.088, 1.201, 2.113], [8.885, 1.206, 6.005], [2.524, 2.391, 5.007], [7.055, 4.671, 7.547], [2.873, 8.427, 7.936], [2.781, 8.203, 1.88]], "N": [[6.452, 10.175, 5.357], [9.149, 7.196, 0.878], [8.949, 3.052, 8.11], [7.296, 4.264, 2.874], [1.15, 4.678, 8.428], [0.909, 2.324, 9.979]], "O": [[0.714, 4.919, 0.899], [7.461, 3.566, 5.383], [1.416, 3.338, 2.883], [1.701, 8.164, 4.967], [0.58, 2.806, 6.249], [5.547, 0.967, 7.92], [4.496, 6.466, 8.859], [5.793, 2.069, 3.698], [3.804, 0.607, 4.572], [1.943, 7.527, 10.025], [8.879, 3.231, 0.776], [8.4, 6.47, 8.664], [3.655, 1.516, 9.661], [9.411, 8.964, 5.501], [6.616, 7.716, 10.12], [0.737, 0.551, 4.404], [2.81, 5.82, 6.181], [8.697, 0.92, 9.976], [3.401, 2.693, 7.27], [8.241, 9.614, 1.947], [7.488, 6.793, 5.823], [3.916, 4.276, 4.294], [7.917, 7.347, 3.322], [5.526, 9.583, 2.956], [4.651, 6.701, 1.337], [0.509, 7.42, 7.487], [8.439, 1.858, 3.753], [9.601, 5.134, 6.341], [4.826, 6.77, 4.431], [6.31, 2.655, 0.971], [3.078, 4.165, 10.159], [0.065, 5.535, 3.691], [4.374, 8.875, 10.113], [5.073, 5.05, 6.531], [7.146, 5.161, 0.307], [5.282, 3.498, 8.681], [7.572, 9.503, 7.61], [1.764, 0.123, 8.501], [2.397, 5.879, 2.59], [1.908, 0.22, 1.071], [0.158, 8.617, 2.947], [5.008, 8.671, 7.04]], "Sc": [[6.34, 8.069, 4.485], [0.394, 6.584, 9.465], [0.993, 6.423, 5.759], [8.636, 7.869, 7.087], [8.328, 5.49, 4.366], [3.627, 4.752, 8.09]], "Si": [[9.333, 2.334, 9.588], [1.493, 3.954, 9.949], [2.075, 0.988, 9.813], [7.418, 3.8, 1.237], [4.466, 2.13, 8.358], [8.867, 8.15, 2.237], [4.201, 5.542, 5.27], [0.504, 9.127, 4.507], [5.353, 0.528, 4.154], [1.106, 4.908, 2.562], [7.192, 2.905, 3.903], [0.044, 3.919, 7.316], [6.076, 9.851, 6.987], [7.842, 6.643, 0.022], [5.001, 7.378, 10.091]]}}, "run_times": ["a learned potential's quench at 7 K/ps in LAMMPS, 4 melts to a run, 4 runs (397 to 402 atoms): 2,576 to 5,337 s each on 4 vCPUs (AMD EPYC, Intel Xeon).", "a learned potential's quench of 6 small cells in LAMMPS (82 atoms): 273 s on 4 vCPUs (AMD EPYC).", "r²SCAN relaxation, 6 runs (77 to 82 atoms): 35 to 75 s each on 16 vCPUs (AMD EPYC).", "r²SCAN single point, 6 runs (77 to 82 atoms): 11 to 13 s each on 16 vCPUs (AMD EPYC, Intel Xeon).", "HSE06 single point, 6 runs (77 to 82 atoms): 21 to 33 s each on 16 vCPUs (AMD EPYC, Intel Xeon)."]}